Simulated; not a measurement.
{"formula": "K2LaAtO6", "space_group": "Fm-3m", "property": "effective masses", "method": {"name": "r²SCAN without spin–orbit coupling or phonons, as the bare bands' conductivity masses, averaged over each edge's carriers at 300 K", "program": "The DFT code and BoltzTraP2 26.3.1"}, "notes": ["The distance to the next band is the least at one k-point, among the states within 0.1 eV of the edge.", "Spin–orbit coupling on its heavy atoms can change the masses markedly.", "The remaining notes are on the crystal's structure and ground state.", "Nearly all the compounds of At from which the hull is built are copies of like elements' compounds, so a missing competing phase is likelier than usual.", "Spin–orbit coupling, left out unless a result names it, is strong in At. In our r²SCAN tests it raised four astatides' formation energies by 0.2 eV per At atom, lowered KAtF₄'s by as much, and narrowed the astatides' gaps by up to 0.9 eV.", "The gap in r²SCAN is typically 20 to 30% too narrow, by our tests."], "caution": "Some of these results are doubtful; see the notes after them.", "values": {"electron_mass_mₑ": 0.45, "electron_density_of_states_mass_mₑ": 0.91, "effective_density_of_conduction_states_at_300_K_per_cm3": 2.2e+19, "conduction_bottom_at": "X", "distance_to_the_next_conduction_band_eV": 4.38, "hole_mass_mₑ": 2.6, "hole_density_of_states_mass_mₑ": 11, "effective_density_of_valence_states_at_300_K_per_cm3": 8.7e+20, "valence_top_at": "Γ", "distance_to_the_next_valence_band_eV": 0.0}, "structure": {"cell": {"a": 8.691}, "sites": [["K", "8c", 0.25, 0.25, 0.25], ["La", "4a", 0, 0, 0], ["At", "4b", 0.5, 0.5, 0.5], ["O", "24e", 0.2708, 0, 0]], "relaxed_in": "r²SCAN", "starting_structure": "a guess, made by putting other elements into another crystal's structure, with its cell estimated from like compounds, by learned potentials and a fit to DFT's volumes"}, "ground_state": {"method": "r²SCAN", "program": "dft", "energy_above_hull_meV_per_atom": 0, "magnetic_order": "none"}, "notes_on_the_results": {"notes": ["Three bands meet at the valence top, to within 5 meV.", "The gap of these bands, 1.38 eV, is well under HSE06's with spin–orbit coupling, 2.48, so their edges may be other states than the real ones, or have other shapes."], "on_the_method": {"known_error": "These bands' gap is far from HSE06's, which our tests don't cover, and a light band's mass can then be off by a factor of two or more."}}, "run_times": {"this_property": ["r²SCAN single point with band energies, 4 runs (10 atoms, 4×4×4 k-mesh): from 2 s (bands at 1 k-point) to 9 s (bands at 120 k-points) on 4 vCPUs (AMD EPYC), summing to 17 s.", "r²SCAN single point with band energies, 3 runs (10 atoms, 4×4×4 k-mesh): from 10 s (bands at 207 k-points) to 14 s (bands at 320 k-points) on 16 vCPUs (Intel Xeon), summing to 37 s.", "BoltzTraP2, band interpolation and Boltzmann transport (10 atoms, 4 bands, 330 irreducible k-points): 11 s on 4 vCPUs (AMD EPYC).", "Together these used 12 vCPU-minutes."]}}